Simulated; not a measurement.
{"series": "Ordered monolayers: R = dodecyl; bare monoclinic HfO₂(001); 2.53 molecules per nm²", "what_changes": "the head", "about": "These values are gathered from the members' own records, and the series may have further members that aren't given here. A pair of members is compared in the methods that have both. The methods disagree on it if two put it in opposite orders, each by more than any stated margin, and it's otherwise too close to tell if one is within that margin. Signs are counted likewise. A percentage is null where the mean size is within the margin. Agreement between methods doesn't show that they're right.", "quantities": [{"quantity": "the energy of the equation, per molecule, in eV", "methods_and_checks": ["Plane-wave PAW DFT in VASP 6.6.1, at 0 K with no vibrations. rev-vdW-DF2 relaxed the structures, and r²SCAN+rVV10, optB88-vdW and BEEF-vdW are single points on those. These calculations missed our marks against measured monolayers, as their changes of work function are off by 69 to 87%, mostly too negative, and their energies are unchecked. A second, harder search of 55 random layers found a packing over 0.1 eV lower for 3 of them, by up to 0.3 eV (16%). It moved their changes of work function, which depend strongly on the packing, by about 0.14 eV (12%) on average, and by up to 1.6 eV."], "members": [{"member": "R–COOH → RCOO* + H*", "note": "One of the face's O has moved by 2.0 Å under the layer, and the values include that change of the face.", "rev-vdW-DF2": -3.33, "r²SCAN+rVV10": -3.61, "optB88-vdW": -3.82, "BEEF-vdW": -2.82}, {"member": "R–NH₂ → RNH₂*", "note": "One of the face's O has moved by 1.7 Å under the layer, and the values include that change of the face.", "rev-vdW-DF2": -2.48, "r²SCAN+rVV10": -2.61, "optB88-vdW": -2.96, "BEEF-vdW": -2.01}, {"member": "R–OH → RO* + H*", "note": "One of the face's O has moved by 1.5 Å under the layer, and the values include that change of the face.", "rev-vdW-DF2": -2.95, "r²SCAN+rVV10": -3.13, "optB88-vdW": -3.42, "BEEF-vdW": -2.44}, {"member": "R–PO(OH)₂ → RPO₃H* + H*", "note": "Protons moved as it relaxed. In each cell the molecules have given 4 to the face, where by the equation they give 2. The values are of the relaxed structure. One of the face's O has moved by 2.8 Å under the layer, and the values include that change of the face.", "rev-vdW-DF2": -4.48, "r²SCAN+rVV10": -4.96, "optB88-vdW": -4.99, "BEEF-vdW": -3.55}, {"member": "R–SH → RS* + H*", "note": "One of the face's O has moved by 1.6 Å under the layer, and the values include that change of the face.", "rev-vdW-DF2": -2.36, "r²SCAN+rVV10": -2.58, "optB88-vdW": -2.81, "BEEF-vdW": -1.85}, {"member": "R–SO₃H → RSO₃* + H*", "note": "One of the face's O has moved by 2.2 Å under the layer, and the values include that change of the face.", "rev-vdW-DF2": -3.75, "r²SCAN+rVV10": -4.07, "optB88-vdW": -4.29, "BEEF-vdW": -3.18}], "agreement": {"margin": 0.1, "all methods": {"on_each_member's_sign": {"agree": 6, "disagree": 0}, "on_each_pair's_order": {"agree": 14, "disagree": 0, "too_close_to_tell": 1}}, "r²SCAN+rVV10 against rev-vdW-DF2": {"on_each_member's_sign": {"agree": 6, "disagree": 0}, "on_each_pair's_order": {"agree": 14, "disagree": 0, "too_close_to_tell": 1}, "mean_difference": -0.268, "mean_absolute_difference_as_percent_of_the_mean_size": 8.3, "mean_absolute_difference_in_changes_between_members_as_percent_of_their_mean_size": 15.1}, "optB88-vdW against rev-vdW-DF2": {"on_each_member's_sign": {"agree": 6, "disagree": 0}, "on_each_pair's_order": {"agree": 15, "disagree": 0}, "mean_difference": -0.49, "mean_absolute_difference_as_percent_of_the_mean_size": 15.2, "mean_absolute_difference_in_changes_between_members_as_percent_of_their_mean_size": 3.9}, "BEEF-vdW against rev-vdW-DF2": {"on_each_member's_sign": {"agree": 6, "disagree": 0}, "on_each_pair's_order": {"agree": 15, "disagree": 0}, "mean_difference": 0.583, "mean_absolute_difference_as_percent_of_the_mean_size": 18.1, "mean_absolute_difference_in_changes_between_members_as_percent_of_their_mean_size": 16.8}}}, {"quantity": "the change of work function, in eV", "methods_and_checks": ["Plane-wave PAW DFT in VASP 6.6.1, at 0 K with no vibrations. rev-vdW-DF2 relaxed the structures, and r²SCAN+rVV10, optB88-vdW and BEEF-vdW are single points on those. These calculations missed our marks against measured monolayers, as their changes of work function are off by 69 to 87%, mostly too negative, and their energies are unchecked. A second, harder search of 55 random layers found a packing over 0.1 eV lower for 3 of them, by up to 0.3 eV (16%). It moved their changes of work function, which depend strongly on the packing, by about 0.14 eV (12%) on average, and by up to 1.6 eV."], "members": [{"member": "R–COOH → RCOO* + H*", "note": "One of the face's O has moved by 2.0 Å under the layer, and the values include that change of the face.", "rev-vdW-DF2": -2.07, "r²SCAN+rVV10": -2.1, "optB88-vdW": -2.07, "BEEF-vdW": -2.02}, {"member": "R–NH₂ → RNH₂*", "note": "One of the face's O has moved by 1.7 Å under the layer, and the values include that change of the face.", "rev-vdW-DF2": -1.93, "r²SCAN+rVV10": -1.97, "optB88-vdW": -1.94, "BEEF-vdW": -1.94}, {"member": "R–OH → RO* + H*", "note": "One of the face's O has moved by 1.5 Å under the layer, and the values include that change of the face.", "rev-vdW-DF2": -1.29, "r²SCAN+rVV10": -1.28, "optB88-vdW": -1.29, "BEEF-vdW": -1.25}, {"member": "R–PO(OH)₂ → RPO₃H* + H*", "note": "Protons moved as it relaxed. In each cell the molecules have given 4 to the face, where by the equation they give 2. The values are of the relaxed structure. One of the face's O has moved by 2.8 Å under the layer, and the values include that change of the face.", "rev-vdW-DF2": -2.35, "r²SCAN+rVV10": -2.36, "optB88-vdW": -2.35, "BEEF-vdW": -2.27}, {"member": "R–SH → RS* + H*", "note": "One of the face's O has moved by 1.6 Å under the layer, and the values include that change of the face.", "rev-vdW-DF2": -1.08, "r²SCAN+rVV10": -1.07, "optB88-vdW": -1.07, "BEEF-vdW": -1.02}, {"member": "R–SO₃H → RSO₃* + H*", "note": "One of the face's O has moved by 2.2 Å under the layer, and the values include that change of the face.", "rev-vdW-DF2": -1.66, "r²SCAN+rVV10": -1.66, "optB88-vdW": -1.67, "BEEF-vdW": -1.6}], "agreement": {"margin": 0.3, "all methods": {"on_each_member's_sign": {"agree": 6, "disagree": 0}, "on_each_pair's_order": {"agree": 11, "disagree": 0, "too_close_to_tell": 4}}, "r²SCAN+rVV10 against rev-vdW-DF2": {"on_each_member's_sign": {"agree": 6, "disagree": 0}, "on_each_pair's_order": {"agree": 11, "disagree": 0, "too_close_to_tell": 4}, "mean_difference": -0.01, "mean_absolute_difference_as_percent_of_the_mean_size": 1.0, "mean_absolute_difference_in_changes_between_members_as_percent_of_their_mean_size": 4.2}, "optB88-vdW against rev-vdW-DF2": {"on_each_member's_sign": {"agree": 6, "disagree": 0}, "on_each_pair's_order": {"agree": 11, "disagree": 0, "too_close_to_tell": 4}, "mean_difference": -0.00167, "mean_absolute_difference_as_percent_of_the_mean_size": 0.3, "mean_absolute_difference_in_changes_between_members_as_percent_of_their_mean_size": 1.5}, "BEEF-vdW against rev-vdW-DF2": {"on_each_member's_sign": {"agree": 6, "disagree": 0}, "on_each_pair's_order": {"agree": 11, "disagree": 0, "too_close_to_tell": 4}, "mean_difference": 0.0467, "mean_absolute_difference_as_percent_of_the_mean_size": 2.9, "mean_absolute_difference_in_changes_between_members_as_percent_of_their_mean_size": 5.8}}}]}